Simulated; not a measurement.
{"reaction": "Ga(CH3)3 + AlH(CH3)2 → GaH(CH3)2 + Al(CH3)3", "what": "Exchange of ligands in the gas: CH3 on Ga changes places with H on the Al of AlH(CH3)2.", "about": "One reaction of two uncharged molecules in the gas. The first is a precursor for atomic layer or chemical vapour deposition, a fragment of one or the product of its earlier exchanges, and the other a co-reactant, etchant, by-product or radical that it may meet. Such reactions run where doses overlap, and are only analogues of those on a surface. The reaction was listed by rule, so the same pair may react faster in another way, and its molecules may never have been made. Each is taken as a monomer, though some, such as BH3 and many of Al's, dimerise. Formulas show which atoms are joined, and no multiple bonds.", "method": {"program": "PySCF 2.15.1, in Gaussian basis sets with density fitting. Elements beyond Kr have scalar-relativistic core potentials, and lighter ones no relativity.", "search": "The learned potential OrbMol-v2 searched each molecule's shapes, conformers and spins. It sought the path from random guesses with the bonds half made, and by drawing the free molecules together, and followed each saddle down on both sides. Isomers of one complex are taken to interconvert freely.", "structures": "The lowest few forms of each molecule and the lowest path's saddles were relaxed in ωB97X-D3(BJ), in def2-TZVP with def2-SVP on C and H. So were that path's intermediates, and the reactants' complex and the deepest one where the potential binds them by over 34 kJ/mol, in one whole spin. That functional also gave the harmonic vibrations (by finite differences), the dipoles, the Mayer bond orders and the Hirshfeld charges, whose free atoms are spherical, spin-restricted Hartree–Fock ones.", "energies": "Single points on those structures in def2-TZVPD, with no counterpoise correction. ωB97M-V is the main method, and each molecule has the spin that is lowest in it. Open shells are unrestricted, and so is a singlet saddle, pair's complex or molecule with a partly filled d shell, where ωB97X-D3(BJ) finds that lower. Those states were tested for stability only in that functional, from which the others start. The d⁰ molecules of Cr, Ru and Os were tested too, unless a doubt says otherwise, but are taken as open shells only where all four functionals prefer that by 8 kJ/mol or more, since exact exchange favours it. Other singlet molecules are restricted and untested. r²SCAN has no exact exchange, and usually puts barriers too low. Spin–orbit coupling is left out, but for the levels of free O, OH and halogen atoms, which are from separate first-order PBE0 runs in our DFT code.", "CCSD(T)": "On restricted Hartree–Fock orbitals with a frozen core, in def2-TZVPP, plus MP2's change on going to def2-QZVPP. It isn't extrapolated to a complete basis. Transition metals' outer s and p shells, and the d shells of Ga to Br and In to I, are correlated in these valence bases with no counterpoise correction, which overbinds their saddles and complexes (by up to 26 kJ/mol, or 39%, in a few tests in MP2).", "thermal_terms": "Ideal gases at 1 bar, of rigid rotors with unscaled harmonic vibrations, each in one conformer. The entropy of modes under about 100 cm⁻¹ is damped by Grimme's formula. All the methods share these terms.", "rates": "Transition-state theory from the free reactants over each saddle, with Eckart's tunnelling. That is in series with their meeting, as hard spheres 5 Å across, and with the products' parting, by detailed balance with such a meeting (or for a single product, with its falling apart at kT/h). They're forward rates, in the limit of high pressure, with any complex in a steady state. An error of 10 kJ/mol changes one eightfold at 300 °C. The shared entropies' error can be tenfold too, and isn't in the spread."}, "known_errors": ["Against measurements on small molecules, ωB97M-V missed three of our five marks. Its reaction enthalpies are off by 7 kJ/mol on average (8%) in 27 cases with no transition metal, which passed, and by 20 (24%) in 14 with one, which missed. Its 16 rates of abstraction are off threefold on average, which passed. Its 12 other rates are off twentyfold, and their changes between like cases by 106%, which missed. The worst are its only two of transition metals: Ti(NMe2)4 with NH3 is ten million times too slow, for no known reason, and Fe(CO)4 with H2, which changes spin, 20,000 times too fast. Its 20 activation energies are off by 7 kJ/mol (42%), which missed. In that order CCSD(T), which lacks that Ti case, is off by 6%, 16%, elevenfold, eightfold and 21%. Four more cases have no calculated rate. Nearly all the rates are of silanes and germanes, and none is of Mo, W, Ru, Rh or Ir, nor of an exchange between centres, a silylation, an addition to an oxo or a transfer of O.", "In 47 random cases with a rate, most of them small, a separate search from other random starts gave one over ten times higher in 1 (2%), by 300,000 times, and over ten times lower in 2.", "DFT refines only the potential's lowest saddle for a stage, unless that fails. "], "molecules": {"Ga(CH3)3": {"spin": "singlet", "reacting_bonds": ["Ga–C 1.97 Å, order 1.03"], "charges_e": ["Ga +0.52"], "dipole_D": 0.0, "symmetry_number": 6}, "AlH(CH3)2": {"spin": "singlet", "reacting_bonds": ["Al–H 1.59 Å, order 0.94"], "charges_e": ["Al +0.55"], "dipole_D": 0.75, "symmetry_number": 2}, "GaH(CH3)2": {"spin": "singlet", "reacting_bonds": ["Ga–H 1.58 Å, order 0.94"], "charges_e": ["Ga +0.47"], "dipole_D": 0.68, "symmetry_number": 2}, "Al(CH3)3": {"spin": "singlet", "reacting_bonds": ["Al–C 1.96 Å, order 1.05"], "dipole_D": 0.01, "symmetry_number": 6}}, "reaction_enthalpy_at_298_K_kJ_mol": {"ωB97M-V": -12.3, "PW6B95-D3(BJ)": -11.7, "PBE0-D3(BJ)": -12.0, "r²SCAN-D4": -13.3, "CCSD(T)": -7.4, "range": "5.9 kJ/mol, 52% of their mean size", "signs": "agree"}, "of_which_zero_point_kJ_mol": -0.2, "reaction_entropy_at_298_K_J_mol_K": -3.1, "ωB97M-V_reaction_free_energy_at_1_bar_kJ_mol": {"100 °C": -11.1, "200 °C": -10.9, "300 °C": -10.7, "400 °C": -10.5}, "paths": [{"whole_spin": "singlet", "tries": 64, "path": "The lowest found. A lower one may exist.", "stages": [{"no_barrier": "On the potential the free reactants can fall together into the products' complex with no barrier. ωB97X-D3(BJ) single points at 27 places on that approach, from +3 to -129 kJ/mol over those molecules in their lowest spins, show none over 4 kJ/mol, though one between two of them wouldn't show, and that functional and basis tend to bind more than ωB97M-V does."}], "lowest_complexes_found": [{"what": "the products' complex", "enthalpy_over_the_free_reactants_at_298_K_kJ_mol": {"ωB97M-V": -96.8, "PW6B95-D3(BJ)": -101.3, "PBE0-D3(BJ)": -106.9, "r²SCAN-D4": -111.3, "range": "14.5 kJ/mol, 14% of their mean size", "signs": "agree"}, "entropy_at_298_K_J_mol_K": -179.6, "parting": ["Ga–C 3.82 Å, order 0.00", "Al–H 1.74 Å, order 0.46"], "forming": ["Ga–H 1.73 Å, order 0.45", "Al–C 1.95 Å, order 1.11"], "other_bonds_between_the_two": ["Ga–Al 2.57 Å, order 0.27", "Ga–C 2.20 Å, order 0.52"], "charge_on_the_first_reactants_atoms_e": -0.09}, {"what": "the reactants' complex", "enthalpy_over_the_free_reactants_at_298_K_kJ_mol": {"ωB97M-V": -60.0, "PW6B95-D3(BJ)": -61.9, "PBE0-D3(BJ)": -67.7, "r²SCAN-D4": -72.8, "range": "12.8 kJ/mol, 20% of their mean size", "signs": "agree"}, "entropy_at_298_K_J_mol_K": -197.4, "parting": ["Ga–C 2.19 Å, order 0.52", "Al–H 1.59 Å, order 0.98"], "forming": ["Ga–H 3.40 Å, order 0.00", "Al–C 2.12 Å, order 0.61"], "other_bonds_between_the_two": ["Ga–Al 2.55 Å, order 0.22", "Ga–C 2.19 Å, order 0.52"], "charge_on_the_first_reactants_atoms_e": 0.05}]}], "rates": {"no_saddle": "The methods enter only by the reaction's free energy, so their agreement says nothing of the rate's error.", "°C": [100, 200, 300, 400], "log10_rate_constant_cm3_per_molecule_and_s": {"ωB97M-V": [-9.5, -9.4, -9.4, -9.4], "PW6B95-D3(BJ)": [-9.5, -9.4, -9.4, -9.4], "PBE0-D3(BJ)": [-9.5, -9.4, -9.4, -9.4], "r²SCAN-D4": [-9.5, -9.4, -9.4, -9.4], "CCSD(T)": [-9.5, -9.5, -9.5, -9.5], "range": [0.0, 0.1, 0.1, 0.1]}, "ωB97M-V_log10_chance_per_collision": [0.0, 0.0, 0.0, -0.1], "ωB97M-V_limited_at_300_°C_by": "the reactants' meeting, so this is only a ceiling, and the need to line up can make the real rate far lower"}, "run_times": ["search over shapes, conformers and spins, with the learned potential OrbMol-v2, 4 runs (10 to 13 atoms): 15 to 26 s each on 4 vCPUs (AMD EPYC, Intel Xeon).", "ωB97X-D3(BJ) relaxations and vibrations, and single points in four functionals, in PySCF, 4 runs (10 to 13 atoms): 106 to 341 s each on 4 vCPUs (AMD EPYC, Intel Xeon).", "search for a reaction's path, with the learned potential OrbMol-v2 (23 atoms): 737 s on 16 vCPUs (AMD EPYC).", "ωB97X-D3(BJ) single points along a path, in PySCF (23 atoms): 378 s on 8 vCPUs (Intel Xeon).", "ωB97X-D3(BJ) relaxation of a complex, its vibrations, and single points in four functionals, in PySCF, 2 runs (23 atoms): 1,800 to 1,904 s each on 8 vCPUs (Intel Xeon).", "CCSD(T) in a triple-zeta basis, and MP2 in that and a quadruple-zeta one, in PySCF, 3 runs (10 to 13 atoms): 109 to 567 s each on 8 vCPUs (AMD EPYC, Intel Xeon).", "CCSD(T) in a triple-zeta basis, and MP2 in that and a quadruple-zeta one, in PySCF (10 atoms): 158 s on 4 vCPUs (AMD EPYC)."]}